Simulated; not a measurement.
{"title": "Diffusion of He through HfN, as an interstitial", "series": ["He in conducting nitrides, between the sites", "Light impurities in HfN, between the sites"], "method": "Plane-wave PAW DFT in VASP 6.6.1, in a neutral periodic cell of the ideal crystal, of fixed size, with no spin–orbit coupling. The supercells have no spin, though PBEsol tested the guest's main structures for a moment. The learned potentials PET-MAD-S 1.6 and PET-OMAD-S 1.0 proposed structures and shaped the optimiser's steps, and give none of the values. r²SCAN relaxed them with quicker settings: a coarse 2×2×2 k-mesh, a smearing of 0.2 eV, a cutoff of 400 eV, and softer PAW datasets, some with fewer semicore shells. Those also gave the guest's force constants, by central differences with the host held still. Its final energies are single points at 500 eV, with the recommended or harder datasets, on a 6×6×6 mesh in the coarse mesh's density (Harris's energy), extrapolated from a smearing of 0.1 eV to none. For those each structure was given any symmetry that it had within 0.1 Å, and stretched to those datasets' lattice, which was relaxed at 800 eV. r²SCAN+rVV10, PBEsol and RPBE gave single points at those structures on the coarse mesh, stretched to each one's own lattice (for r²SCAN+rVV10 only to first order, by the pressure), and take r²SCAN's correction for the mesh and its force constants. Each relaxed its own gases and elements.", "search": "Between them the potentials found 9 forms and tried 27 paths. r²SCAN's runs on those that could matter numbered 2 for single points, 1 for relaxations and 1 for searches for saddles. Each new saddle that converged was followed down to its ends. Twenty random cases were searched again, harder and from another seed but with the same potentials. They gave no path that was over 0.02 eV (1%) lower. The guest may push out a host atom that stays near, but the crystal has no other defect. In a real film, grain boundaries are often much faster than the lattice.", "definitions": "A migration barrier is the highest saddle of the lowest path found on which the guest can travel without end in those directions, over its lowest form. Directions are on the conventional cell's three axes. The diffusivity is a lone interstitial's, from harmonic transition-state theory for each hop found, summed over the crystal's network of them. It counts only the guest's own vibrations, and leaves out the host's, tunnelling, recrossing, expansion, melting and changes of phase. The theory fails where a barrier is under a few kT, and an error of 0.1 eV is 0.75 decades at 400 °C. The activation energy and D₀ are those of the tangent to ln D against 1/kT. The permeability is the interstitials' steady flux times a film's thickness, with 1 bar of each named gas on one side and no guest on the other. It assumes a dilute solution, surfaces in equilibrium with the gases, and that no compound of the guest forms, so under a reactive gas it's only a coefficient, to be scaled down to the guest's real activity. A relaxation volume is the defect's swelling of the crystal at a fixed shape: the rise in the cell's pressure times its volume, over the bulk modulus for an even scaling of the perfect crystal. A free crystal's can differ much where the crystal is anisotropic or its atoms shift under pressure, and a small one even in sign. The strain energy is roughly what the even swelling would release, and hasn't been taken off.", "known_errors": "We found no sound measurement for this sort of guest and host, so these values are unchecked. In tests, a still finer mesh moved barriers by up to 0.04 eV (3%) in eight cases, harder datasets at 600 eV by up to 0.01 eV (1%) in six, and a self-consistent density by as much in five. The fine mesh's own correction can be 0.2 eV (about 10%), so the path that the coarse one chose may not be quite the lowest. The cell's size wasn't tested. Relaxation volumes come from the coarse mesh, and were up to 12% off for five interstitials, and probably about 20% for copper's vacancy, though one doubtful test gave 50%. A hop that seemed to lie well under the highest had only one single point, which can miss its top.", "host": {"name": "HfN", "structure": "rock salt", "space_group": "Fm-3m (225)", "r²SCAN lattice constants, Å": [4.522, 4.522, 4.522], "r²SCAN bulk modulus, under a uniform stretch with no relaxation, GPa": 291, "supercell": "128 sites, about 13 Å or more from their images", "formation energy, eV per atom": {"r²SCAN": -1.92, "r²SCAN+rVV10": -2.01, "PBEsol": -1.9, "RPBE": -1.49}, "r²SCAN mean Bader charges, e": {"Hf": 1.97, "N": -1.97}}, "traps": "In r²SCAN, the Hf vacancy binds this guest by 3.62 eV. In r²SCAN, the N vacancy binds this guest by 0.75 eV. With vacancies in equilibrium, r²SCAN has at most about 10^-17 of the guests as interstitials at 400 °C. So a measured diffusivity would be that much lower, unless the guest moves faster with vacancies, which wasn't calculated. Such traps lower the effective diffusivity, but not the steady permeation by interstitials.", "values": {"migration barrier in all three dimensions, eV": {"static": {"r²SCAN": 1.11, "r²SCAN+rVV10": 1.15, "PBEsol": 1.12, "RPBE": 1.0}, "with zero-point energies": {"r²SCAN": 1.1, "r²SCAN+rVV10": 1.13, "PBEsol": 1.1, "RPBE": 0.99}}, "agreement": "r²SCAN, r²SCAN+rVV10, PBEsol and RPBE put the lowest static barrier from 1.00 to 1.15 eV, a spread of 14% of r²SCAN's value.", "diffusivity": {"log₁₀ D, with D in m²/s": {"100 °C": {"r²SCAN": -21.3, "r²SCAN+rVV10": -21.8, "PBEsol": -21.3, "RPBE": -19.8}, "400 °C": {"r²SCAN": -14.5, "r²SCAN+rVV10": -14.8, "PBEsol": -14.6, "RPBE": -13.7}, "800 °C": {"r²SCAN": -11.4, "r²SCAN+rVV10": -11.6, "PBEsol": -11.5, "RPBE": -10.9}}, "activation energy at 400 °C, eV": {"r²SCAN": 1.12, "r²SCAN+rVV10": 1.15, "PBEsol": 1.12, "RPBE": 1.01}, "log₁₀ D₀ at 400 °C, with D₀ in m²/s": {"r²SCAN": -6.2, "r²SCAN+rVV10": -6.2, "PBEsol": -6.2, "RPBE": -6.2}}, "log₁₀ of the permeability, in atoms m⁻¹ s⁻¹": {"under He": {"100 °C": {"r²SCAN": -58.8, "r²SCAN+rVV10": -59.1, "PBEsol": -58.0, "RPBE": -59.1}, "400 °C": {"r²SCAN": -25.4, "r²SCAN+rVV10": -25.5, "PBEsol": -25.0, "RPBE": -25.5}, "800 °C": {"r²SCAN": -9.9, "r²SCAN+rVV10": -10.0, "PBEsol": -9.7, "RPBE": -10.0}}}}, "the lowest form, in r²SCAN": {"form": "The guest lies 1.95 Å from the nearest site, which is one of N.", "guest's nearest atoms' distances, Å": {"N": [2.02, 2.02, 2.02, 2.02], "Hf": [2.07, 2.07, 2.07, 2.07]}, "guest's Bader charge, e": -0.11, "guest's Bader volume, Å³": 3.2, "quanta of the guest's vibrations, meV": [93, 93, 93], "relaxation volume, Å³": 5.0, "strain energy of the fixed cell, eV": 0.02, "atoms around the guest (x y z from it, Å)": "N -1.17 -1.17 -1.17; N -1.17 1.17 1.17; N 1.17 -1.17 1.17; N 1.17 1.17 -1.17; Hf -1.19 -1.19 1.19; Hf -1.19 1.19 -1.19; Hf 1.19 -1.19 -1.19; Hf 1.19 1.19 1.19"}, "the highest saddle for travel in all three dimensions, in r²SCAN": {"on a hop in which": "the guest moves 2.26 Å", "form": "The guest lies 1.59 Å from the nearest site, which is one of N.", "guest's nearest atoms' distances, Å": {"Hf": [1.83, 1.83], "N": [1.85, 1.85]}, "guest's Bader charge, e": -0.11, "guest's Bader volume, Å³": 3.4, "quanta of the guest's vibrations across the path, meV": [119, 130], "relaxation volume, Å³": 7.5, "strain energy of the fixed cell, eV": 0.03, "atoms around the guest (x y z from it, Å)": "Hf -1.29 1.29 0.00; Hf 1.29 -1.29 0.00; N -1.31 -1.31 0.00; N 1.31 1.31 0.00; N -1.12 1.12 2.23; N 1.12 -1.12 2.23; N 1.12 -1.12 -2.23; N -1.12 1.12 -2.23; Hf -1.15 -1.15 2.23; Hf -1.15 -1.15 -2.23; Hf 1.15 1.15 2.23; Hf 1.15 1.15 -2.23"}, "path": {"about": "These hops can be repeated without end, with any steps between forms that differ by under 0.35 Å, which are taken to have no barrier and aren't listed. Energies here are r²SCAN's with the quicker settings, which can be 0.1 eV or more off, over form A, which is the lowest. A form with no energy wasn't fully relaxed in DFT, and its shape may be a learned potential's.", "forms": {"A": {"energy, eV": 0.0, "form": "The guest lies 1.95 Å from the nearest site, which is one of N.", "guest's nearest atoms' distances, Å": {"N": [2.02, 2.02, 2.02, 2.02], "Hf": [2.07, 2.07, 2.07, 2.07]}}}, "hops": [{"from": "A", "to": "A", "in which": "the guest moves 2.26 Å", "top, eV": 1.13}]}, "run_times": ["a perfect crystal, relaxed in r²SCAN in VASP, 3 runs (2 atoms): 105 to 262 s each on 32 vCPUs (AMD EPYC, Intel Xeon).", "a perfect crystal, relaxed in PBEsol in VASP, 2 runs (2 atoms): 87 to 167 s each on 32 vCPUs (AMD EPYC).", "a perfect crystal, relaxed in RPBE in VASP, 2 runs (2 atoms): 69 to 115 s each on 32 vCPUs (AMD EPYC).", "a perfect crystal, relaxed in r²SCAN+rVV10 in VASP, 2 runs (2 atoms): 176 to 200 s each on 32 vCPUs (AMD EPYC).", "a reference gas, relaxed in r²SCAN in VASP, with its vibrations, 2 runs (1 to 2 atoms): 48 to 351 s each on 16 vCPUs (AMD EPYC).", "a reference gas, relaxed in PBEsol in VASP, with its vibrations, 2 runs (1 to 2 atoms): 33 to 131 s each on 16 vCPUs (AMD EPYC).", "a reference gas, relaxed in RPBE in VASP, with its vibrations, 2 runs (1 to 2 atoms): 43 to 185 s each on 16 vCPUs (AMD EPYC).", "a reference gas, relaxed in r²SCAN+rVV10 in VASP, with its vibrations, 2 runs (1 to 2 atoms): 65 to 1,448 s each on 16 vCPUs (AMD EPYC).", "single points in r²SCAN and r²SCAN+rVV10 in VASP, with Bader charges by critic2, and r²SCAN's levels on the fine mesh, 3 runs (128 to 129 atoms): 4,337 to 9,055 s each on 32 vCPUs (AMD EPYC, Intel Xeon).", "a PBEsol single point in VASP, on the coarse mesh, 3 runs (128 to 129 atoms): 1,252 to 2,064 s each on 16 vCPUs (AMD EPYC).", "a RPBE single point in VASP, on the coarse mesh, 3 runs (128 to 129 atoms): 1,353 to 1,927 s each on 16 vCPUs (AMD EPYC).", "a search for forms and paths with the learned potential PET-MAD-S 1.6, which only proposes structures (129 atoms): 376 s on 8 vCPUs (AMD EPYC).", "a search for forms and paths with the learned potential PET-OMAD-S 1.0, which only proposes structures (129 atoms): 291 s on 8 vCPUs (AMD EPYC).", "the choice of the next runs, with any further paths from the learned potential PET-MAD-S 1.6, 3 runs: 2 s each on 4 vCPUs (AMD EPYC, Intel Xeon).", "a r²SCAN single point in VASP, to screen a proposed structure, 2 runs (129 atoms): 663 to 901 s each on 16 vCPUs (AMD EPYC, Intel Xeon).", "a r²SCAN relaxation in VASP, with the guest's force constants (129 atoms): 2,488 s on 32 vCPUs (AMD EPYC).", "a r²SCAN search for a saddle in VASP, with the guest's force constants and a descent to its ends (129 atoms): 4,733 s on 32 vCPUs (AMD EPYC).", "PBEsol single points in VASP, with and without spin, 2 runs (129 atoms): 1,705 to 2,267 s each on 16 vCPUs (AMD EPYC, Intel Xeon)."]}